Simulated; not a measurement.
{"series": "Paramagnetic pairs with Si on a site of Hf in hafnon, HfSiO₄, at the charge 0", "what_changes": "its partner (a small v is a vacancy)", "about": "These values are gathered from the members' own records, and the series may have further members that aren't given here. A pair of members is compared in the methods that have both. The methods disagree on it if two put it in opposite orders, each by more than any stated margin, and it's otherwise too close to tell if one is within that margin. Signs are counted likewise. A percentage is null where the mean size is within the margin. Agreement between methods doesn't show that they're right.", "quantities": [{"quantity": "the principal hyperfine coupling of ¹⁷⁷Hf, for the shell and along the axis where it's largest in HSE06, in MHz", "methods_and_checks": ["These are calculated by DFT in VASP, in HSE06, a dielectric-dependent PBE0, r²SCAN and PBEsol, all at HSE06's static structure, with no spin–orbit coupling. Even in the hybrids, a small isotropic part can be off by tens of per cent or more for that reason, as each record's tests on radicals show. Each cell has one k-point. For the same spin density a coupling goes as 1/S. Against measured couplings, HSE06's median error in size was 7% for nuclei other than transition-metal guests' own, which passed our check, and 39% for those, which missed it: d³ and d⁵ ions were too small, and the d⁷ and d⁸ ions of Co, Ni and Cu too large."], "members": [{"member": "Al_Si, S = 1/2", "note": "perhaps not the lowest state", "HSE06": -9.41, "DD-PBE0": -9.46, "r²SCAN": -10.5, "PBEsol": -8.74}, {"member": "B_Si, S = 1/2", "note": "perhaps not the lowest state", "HSE06": -13.6, "DD-PBE0": -13.7, "r²SCAN": -13.8, "PBEsol": -12.4}, {"member": "F_O, S = 1/2", "HSE06": 2.34, "DD-PBE0": 2.27, "r²SCAN": 2.4, "PBEsol": 3.2}, {"member": "H_i, S = 1/2", "note": "never the lowest charge", "HSE06": 2.2, "DD-PBE0": 2.15, "r²SCAN": 2.41, "PBEsol": 3.34}, {"member": "La_Hf, S = 1/2", "note": "perhaps not the lowest state", "HSE06": -5.26, "DD-PBE0": -5.05, "r²SCAN": -6.47, "PBEsol": -5.95}, {"member": "N_O, S = 1/2", "HSE06": -14.5, "DD-PBE0": -14.6, "r²SCAN": -15.0, "PBEsol": -12.9}, {"member": "P_Si, S = 1/2", "HSE06": 2.54, "DD-PBE0": 2.46, "r²SCAN": 2.68, "PBEsol": 3.8}, {"member": "Y_Hf, S = 1/2", "note": "perhaps not the lowest state", "HSE06": -1.78, "DD-PBE0": -1.71, "r²SCAN": -1.83, "PBEsol": -1.85}, {"member": "v_Hf, S = 1", "HSE06": -6.33, "DD-PBE0": -6.3, "r²SCAN": -6.64, "PBEsol": -6.41}], "agreement": {"margin": 1.0, "all methods": {"on_each_member's_sign": {"agree": 9, "disagree": 0}, "on_each_pair's_order": {"agree": 31, "disagree": 0, "too_close_to_tell": 5}}, "DD-PBE0 against HSE06": {"on_each_member's_sign": {"agree": 9, "disagree": 0}, "on_each_pair's_order": {"agree": 32, "disagree": 0, "too_close_to_tell": 4}, "mean_difference": -0.0156, "mean_absolute_difference_as_percent_of_the_mean_size": 1.3, "mean_absolute_difference_in_changes_between_members_as_percent_of_their_mean_size": 1.4}, "r²SCAN against HSE06": {"on_each_member's_sign": {"agree": 9, "disagree": 0}, "on_each_pair's_order": {"agree": 31, "disagree": 0, "too_close_to_tell": 5}, "mean_difference": -0.328, "mean_absolute_difference_as_percent_of_the_mean_size": 6.5, "mean_absolute_difference_in_changes_between_members_as_percent_of_their_mean_size": 7.5}, "PBEsol against HSE06": {"on_each_member's_sign": {"agree": 9, "disagree": 0}, "on_each_pair's_order": {"agree": 31, "disagree": 0, "too_close_to_tell": 5}, "mean_difference": 0.654, "mean_absolute_difference_as_percent_of_the_mean_size": 13.1, "mean_absolute_difference_in_changes_between_members_as_percent_of_their_mean_size": 11.3}}}, {"quantity": "the principal hyperfine coupling of ¹⁷O, for the shell and along the axis where it's largest in HSE06, in MHz", "methods_and_checks": ["These are calculated by DFT in VASP, in HSE06, a dielectric-dependent PBE0, r²SCAN and PBEsol, all at HSE06's static structure, with no spin–orbit coupling. Even in the hybrids, a small isotropic part can be off by tens of per cent or more for that reason, as each record's tests on radicals show. Each cell has one k-point. For the same spin density a coupling goes as 1/S. Against measured couplings, HSE06's median error in size was 7% for nuclei other than transition-metal guests' own, which passed our check, and 39% for those, which missed it: d³ and d⁵ ions were too small, and the d⁷ and d⁸ ions of Co, Ni and Cu too large."], "members": [{"member": "Al_Si, S = 1/2", "note": "perhaps not the lowest state", "HSE06": -255.0, "DD-PBE0": -258.0, "r²SCAN": -267.0, "PBEsol": -201.0}, {"member": "B_Si, S = 1/2", "note": "perhaps not the lowest state", "HSE06": -289.0, "DD-PBE0": -293.0, "r²SCAN": -322.0, "PBEsol": -234.0}, {"member": "F_O, S = 1/2", "HSE06": -104.0, "DD-PBE0": -104.0, "r²SCAN": -110.0, "PBEsol": -101.0}, {"member": "H_i, S = 1/2", "note": "never the lowest charge", "HSE06": -93.3, "DD-PBE0": -93.6, "r²SCAN": -99.0, "PBEsol": -91.9}, {"member": "La_Hf, S = 1/2", "note": "perhaps not the lowest state", "HSE06": -283.0, "DD-PBE0": -290.0, "r²SCAN": -288.0, "PBEsol": -195.0}, {"member": "N_O, S = 1/2", "HSE06": -14.4, "DD-PBE0": -14.4, "r²SCAN": -15.9, "PBEsol": -14.5}, {"member": "P_Si, S = 1/2", "HSE06": -132.0, "DD-PBE0": -132.0, "r²SCAN": -137.0, "PBEsol": -127.0}, {"member": "Y_Hf, S = 1/2", "note": "perhaps not the lowest state", "HSE06": -303.0, "DD-PBE0": -307.0, "r²SCAN": -315.0, "PBEsol": -188.0}, {"member": "v_Hf, S = 1", "HSE06": -151.0, "DD-PBE0": -153.0, "r²SCAN": -165.0, "PBEsol": -98.7}], "agreement": {"margin": 1.0, "all methods": {"on_each_member's_sign": {"agree": 9, "disagree": 0}, "on_each_pair's_order": {"agree": 30, "disagree": 6}}, "DD-PBE0 against HSE06": {"on_each_member's_sign": {"agree": 9, "disagree": 0}, "on_each_pair's_order": {"agree": 36, "disagree": 0}, "mean_difference": -2.26, "mean_absolute_difference_as_percent_of_the_mean_size": 1.2, "mean_absolute_difference_in_changes_between_members_as_percent_of_their_mean_size": 2.3}, "r²SCAN against HSE06": {"on_each_member's_sign": {"agree": 9, "disagree": 0}, "on_each_pair's_order": {"agree": 35, "disagree": 1}, "mean_difference": -10.5, "mean_absolute_difference_as_percent_of_the_mean_size": 5.8, "mean_absolute_difference_in_changes_between_members_as_percent_of_their_mean_size": 7.8}, "PBEsol against HSE06": {"on_each_member's_sign": {"agree": 9, "disagree": 0}, "on_each_pair's_order": {"agree": 30, "disagree": 6}, "mean_difference": 41.5, "mean_absolute_difference_as_percent_of_the_mean_size": 23.0, "mean_absolute_difference_in_changes_between_members_as_percent_of_their_mean_size": 39.3}}}, {"quantity": "the principal hyperfine coupling of ²⁹Si, for the shell and along the axis where it's largest in HSE06, in MHz", "methods_and_checks": ["These are calculated by DFT in VASP, in HSE06, a dielectric-dependent PBE0, r²SCAN and PBEsol, all at HSE06's static structure, with no spin–orbit coupling. Even in the hybrids, a small isotropic part can be off by tens of per cent or more for that reason, as each record's tests on radicals show. Each cell has one k-point. For the same spin density a coupling goes as 1/S. Against measured couplings, HSE06's median error in size was 7% for nuclei other than transition-metal guests' own, which passed our check, and 39% for those, which missed it: d³ and d⁵ ions were too small, and the d⁷ and d⁸ ions of Co, Ni and Cu too large."], "members": [{"member": "Al_Si, S = 1/2", "note": "perhaps not the lowest state", "HSE06": 21.0, "DD-PBE0": 21.3, "r²SCAN": 21.4, "PBEsol": 18.6}, {"member": "B_Si, S = 1/2", "note": "perhaps not the lowest state", "HSE06": 41.7, "DD-PBE0": 42.2, "r²SCAN": 41.0, "PBEsol": 36.1}, {"member": "F_O, S = 1/2", "HSE06": -2476.0, "DD-PBE0": -2489.0, "r²SCAN": -2456.0, "PBEsol": -2349.0}, {"member": "H_i, S = 1/2", "note": "never the lowest charge", "HSE06": -2160.0, "DD-PBE0": -2172.0, "r²SCAN": -2145.0, "PBEsol": -2046.0}, {"member": "La_Hf, S = 1/2", "note": "perhaps not the lowest state", "HSE06": 27.4, "DD-PBE0": 27.9, "r²SCAN": 26.4, "PBEsol": 20.4}, {"member": "N_O, S = 1/2", "HSE06": 46.1, "DD-PBE0": 46.7, "r²SCAN": 48.6, "PBEsol": 42.9}, {"member": "P_Si, S = 1/2", "HSE06": -2741.0, "DD-PBE0": -2757.0, "r²SCAN": -2707.0, "PBEsol": -2588.0}, {"member": "Y_Hf, S = 1/2", "note": "perhaps not the lowest state", "HSE06": 32.3, "DD-PBE0": 32.3, "r²SCAN": 32.1, "PBEsol": 25.0}, {"member": "v_Hf, S = 1", "HSE06": 17.0, "DD-PBE0": 17.0, "r²SCAN": 17.5, "PBEsol": 14.3}], "agreement": {"margin": 1.0, "all methods": {"on_each_member's_sign": {"agree": 9, "disagree": 0}, "on_each_pair's_order": {"agree": 36, "disagree": 0}}, "DD-PBE0 against HSE06": {"on_each_member's_sign": {"agree": 9, "disagree": 0}, "on_each_pair's_order": {"agree": 36, "disagree": 0}, "mean_difference": -4.34, "mean_absolute_difference_as_percent_of_the_mean_size": 0.6, "mean_absolute_difference_in_changes_between_members_as_percent_of_their_mean_size": 0.6}, "r²SCAN against HSE06": {"on_each_member's_sign": {"agree": 9, "disagree": 0}, "on_each_pair's_order": {"agree": 36, "disagree": 0}, "mean_difference": 7.83, "mean_absolute_difference_as_percent_of_the_mean_size": 1.0, "mean_absolute_difference_in_changes_between_members_as_percent_of_their_mean_size": 1.0}, "PBEsol against HSE06": {"on_each_member's_sign": {"agree": 9, "disagree": 0}, "on_each_pair's_order": {"agree": 36, "disagree": 0}, "mean_difference": 40.6, "mean_absolute_difference_as_percent_of_the_mean_size": 5.6, "mean_absolute_difference_in_changes_between_members_as_percent_of_their_mean_size": 5.6}}}]}